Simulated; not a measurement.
{"formula": "TiMn2B2", "space_group": "I4/mmm", "property": "Bader charges", "method": {"name": "r²SCAN, with Bader's analysis of the density", "program": "our DFT code", "known_error": "In our tests on over 100 crystals, our DFT code's and VASP's mean charges of an element differed by 0.01 e in the median, and by about 0.3 e at most, in perchlorates, where our DFT code's match a calculation with all the electrons."}, "notes": ["A Bader charge is not an oxidation state: in a salt it's usually smaller, and in an alloy it also counts how the atoms share the space.", "Our own script averages the atoms' charges, and gives any maximum of the density on a bond between two like atoms of a non-metal or metalloid to those atoms.", "Electrons between the atoms, as in an electride, count as an atom's unless the density has a maximum there.", "The remaining notes are on the crystal's structure and ground state.", "r²SCAN can give a metal moments that are too large, or that the real one lacks, and can choose the wrong order."], "values": {"mean_charges_e": {"Ti": 1.55, "Mn": 0.29, "B": -1.06}, "mean_basin_volumes_Å3": {"Ti": 9.2, "Mn": 10.3, "B": 10.3}}, "structure": {"cell": {"a": 3.354, "c": 8.957}, "sites": [["Ti", "2a", 0, 0, 0], ["Mn", "4d", 0, 0.5, 0.25], ["B", "4e", 0, 0, 0.4035]], "relaxed_in": "r²SCAN", "starting_structure": "a guess, made by putting other elements into a known structure and scaling its cell"}, "ground_state": {"method": "r²SCAN", "program": "our DFT code", "energy_above_hull_meV_per_atom": 213, "magnetic_order": "antiferromagnetic"}, "run_times": {"this_property": ["Our DFT code, r²SCAN single point with Bader charges (5 atoms, 1,728 k-points, spin-polarised): 50 s on 4 vCPUs (AMD EPYC)."]}}